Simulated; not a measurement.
{"property": "how strain changes a point defect's energies", "host": "cuprite Cu2O", "formula": "Cu2O", "defect": "Cl on a site of O", "symbol": "Cl_O", "method": "Plane-wave PAW DFT, in a supercell of 120 sites with one k-point away from Γ, Gaussian smearing of 0.01 eV and no symmetry, at 0 K and without vibrations, dispersion or spin–orbit coupling. Each charge starts from its own lowest site, structure and spin, which a search of many sites, rebonded shapes and random moves had found in r²SCAN and HSE06, without strain and with an older build. HSE06 relaxed the atoms to 0.005 eV/Å without strain, and to 0.01 at each strain of the series. DD-r²SCAN and r²SCAN each moved the atoms again, without strain. Each method has its own lattice and elastic constants, and its cutoff's middle is 510 eV in HSE06, 570 eV in DD-r²SCAN and 570 eV in r²SCAN. DD-r²SCAN is a dielectric-dependent global hybrid on r²SCAN, whose 12.1% of exact exchange is the inverse of r²SCAN's optical permittivity. Each relaxed cell was searched for lower electronic states. A strained one starts from the unstrained structure and magnetic order, so another form may come lower under strain. Dipoles come from the stress less the perfect supercell's, averaged over the defect's own symmetry. Charged formation energies have Kumagai and Oba's correction, with r²SCAN's static permittivity and its slope in the strain. Their dipoles take the band edge's own slope, in place of the program's estimated offset.", "known_error": "Against measurements, and as a share of their mean size, HSE06 missed the volumes of 12 dopants in Si, Ge, GaAs and diamond by 20% on average, the pressure shifts of 16 levels in Si, Ge, GaAs and InP by 19%, and the traceless dipoles of 6 defects in Si and diamond by 26%, with every clear sign right. Most of those levels' shifts are largely the band's own. No other host was checked, and so no oxide or nitride.", "definitions": "Strain and stress are positive in tension. The conventional cell's a lies along x and its b in the plane of x and y, and tensors are listed as xx, yy, zz, yz, xz and xy. The elastic dipole is minus the formation energy's slope in the strain, with the atoms' chemical potentials fixed. The relaxation volume is that energy's slope in the pressure, where 1 Å³ is 6.24 meV/GPa. It's the crystal's change of volume at a fixed number of sites. An atom's listed neighbours are only its nearest, and may leave out bonds that are over about a tenth longer. A charged defect's values depend on where its electrons go, and have the Fermi level tied to the valence band's top unless they name the conduction band. Where a strain splits either edge, dipoles and slopes take its mean, while the series takes the highest valence state and the lowest conduction one. Under biaxial strain the crystal is a film on the named plane with a free face, and under uniaxial stress a bar along the named direction with free sides, both by linear elasticity. Planes or directions that are alike in HSE06 are listed apart where another method tells them apart. They may be alike only by chance. Otherwise that method's state has less symmetry, or a slight distortion was averaged away in HSE06, and then which of them is singled out is arbitrary. The values hold only for the printed form and its copies under the host's symmetry. Any form on an unlike site or along an unlike bond wasn't strained, though it can lie close in energy and have slopes of the other sign.", "notes": ["By the search it can also take the charge -1, at which it wasn't strained."], "host_crystal": {"space_group": "Pn-3m", "a_b_c_Å": {"HSE06": [4.282, 4.282, 4.282], "DD-r²SCAN": [4.249, 4.249, 4.249], "r²SCAN": [4.247, 4.247, 4.247]}, "volume_per_atom_Å3": {"HSE06": 13.08, "DD-r²SCAN": 12.78, "r²SCAN": 12.77}, "bulk_modulus_GPa": {"HSE06": 114, "DD-r²SCAN": 126, "r²SCAN": 128}, "elastic_constants_in_HSE06_GPa": {"C11": 127, "C12": 108, "C44": 13}, "band_gap_eV": {"HSE06": 1.97, "DD-r²SCAN": 1.83, "r²SCAN": 0.79}, "gap_under_pressure_meV_per_GPa": {"HSE06": 23.9, "DD-r²SCAN": 20.7, "r²SCAN": 18.2}, "dipole_to_add_per_unit_charge_for_the_conduction_band_in_HSE06_eV": [2.7, 2.7, 2.7, 0.0, 0.0, 0.0]}, "states": [{"charge": 1, "net_spin_μB": 0, "structure_in_HSE06": {"point_group_within_0.1_Å": "-43m", "in_words": "One Cl has 4 Cu at 2.16 Å, and lies on a site of O, which in the perfect crystal has 4 neighbours at a mean 1.85 Å. The host's other largest moves are Cu by 0.31 Å, Cu by 0.30 Å and Cu by 0.30 Å.", "nearest_atoms_Å": ["Cl 0.00 0.00 0.00", "Cu 1.24 1.22 1.28", "Cu 1.24 -1.22 -1.27", "Cu -1.25 -1.27 1.22", "Cu -1.25 1.27 -1.22"]}, "Bader_charges_and_volumes_in_HSE06": "Cl -0.56 e and 18.3 Å³; the perfect host's Cu +0.58 e and 14.2 Å³; the perfect host's O -1.16 e and 10.9 Å³", "elastic_dipole_eV": {"HSE06": [14.3, 14.3, 14.3, 0.0, 0.0, 0.0], "DD-r²SCAN": [14.7, 14.8, 14.8, 0.0, 0.0, 0.0], "r²SCAN": [13.3, 13.8, 13.8, 0.0, 0.0, 0.0]}, "relaxation_volume_Å3": {"HSE06": 20.1, "DD-r²SCAN": 18.7, "r²SCAN": 17.1}, "relaxation_volume_with_the_Fermi_level_at_the_conduction_band_Å3": {"HSE06": 24.0, "DD-r²SCAN": 22.0, "r²SCAN": 20.0}, "slopes_of_the_formation_energy": {"meV_per_%_of_biaxial_strain": {"(0 0 1), (0 1 0)": {"HSE06": -43, "DD-r²SCAN": -37, "r²SCAN": -30}, "(1 0 0)": {"HSE06": -43, "DD-r²SCAN": -38, "r²SCAN": -44}}, "meV_per_%_of_strain_under_uniaxial_stress": {"[1 1 0]": {"HSE06": -15, "DD-r²SCAN": -11, "r²SCAN": -7}}}}], "agreement_of_the_methods": "Each of the defect's volumes and slopes has 3 methods. Of the 5 that aren't close to zero, they agree on every sign, and their range is a median 16% of the largest size.", "series_in_HSE06": {"hydrostatic_pressure": {"volume_change_%": [-1.5, 0.0, 1.5], "pressure_GPa": [1.77, 0.0, -1.64], "band_gap_eV": [2.007, 1.966, 1.925], "charge_+1": {"change_in_formation_energy_meV": [217, 0, -212], "the_same_at_the_conduction_band_meV": [258, 0, -253], "mean_distance_from_Cl_to_its_4_nearest_Cu_Å": [2.142, 2.157, 2.172]}}, "biaxial_strain_on_(0 0 1)": {"strain_%": [-2.0, -1.0, 0.0, 1.0, 2.0], "stress_GPa": [-1.04, -0.52, 0.0, 0.51, 1.02], "volume_change_per_unit_strain": 0.3, "band_gap_eV": [1.921, 1.945, 1.966, 1.904, 1.847], "rise_of_the_valence_top_beyond_its_mean_slope_meV": [54, 27, 0, 51, 96], "charge_+1": {"change_in_formation_energy_meV": [134, 69, 0, 8, 6], "the_same_at_the_conduction_band_meV": [90, 48, 0, -54, -112], "mean_distance_from_Cl_to_its_4_nearest_Cu_Å": [2.152, 2.154, 2.157, 2.16, 2.164]}}, "uniaxial_stress_along_[1 1 0]": {"strain_%": [-1.0, 0.0, 1.0], "stress_GPa": [-0.35, 0.0, 0.35], "volume_change_per_unit_strain": 0.1, "band_gap_eV": [1.945, 1.966, 1.945], "rise_of_the_valence_top_beyond_its_mean_slope_meV": [23, 0, 17], "charge_+1": {"change_in_formation_energy_meV": [36, 0, 2], "the_same_at_the_conduction_band_meV": [16, 0, -18], "mean_distance_from_Cl_to_its_4_nearest_Cu_Å": [2.156, 2.157, 2.158]}}}, "run_times": ["HSE06 relaxation and search for lower states of the perfect supercell, in the DFT code (120 atoms): 37 s on one H200.", "HSE06 relaxation and search for lower states, in the DFT code (120 atoms): 2,421 s on 16 vCPUs (AMD EPYC 9755).", "HSE06 relaxations and searches for lower states under strain of the perfect supercell, in the DFT code, 3 runs (120 atoms): 63 to 123 s each on one H200.", "HSE06 relaxations and searches for lower states under strain, in the DFT code (120 atoms): 22,127 s on 16 vCPUs (AMD EPYC 9755).", "DD-r²SCAN relaxation and search for lower states of the perfect supercell, in the DFT code (120 atoms): 50 s on one H100.", "DD-r²SCAN relaxation and search for lower states, in the DFT code (120 atoms): 53 s on one H100.", "r²SCAN relaxation and search for lower states of the perfect supercell, in the DFT code (120 atoms): 319 s on 8 vCPUs (AMD EPYC).", "r²SCAN relaxation and search for lower states, in the DFT code (120 atoms): 900 s on 8 vCPUs (Intel Xeon)."]}